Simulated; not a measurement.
{"reaction": "IrF6 + GeH3 → IrF5 + GeH3F", "what": "Abstraction in the gas: GeH3 takes F from Ir.", "about": "One reaction of two uncharged molecules in the gas. The first is a precursor for atomic layer or chemical vapour deposition, a fragment of one or the product of its earlier exchanges, and the other a co-reactant, etchant, by-product or radical that it may meet. Such reactions run where doses overlap, and are only analogues of those on a surface. The reaction was listed by rule, so the same pair may react faster in another way, and its molecules may never have been made. Each is taken as a monomer, though some, such as BH3 and many of Al's, dimerise. Formulas show which atoms are joined, and no multiple bonds.", "method": {"program": "PySCF 2.15.1, in Gaussian basis sets with density fitting. Elements beyond Kr have scalar-relativistic core potentials, and lighter ones no relativity.", "search": "The learned potential OrbMol-v2 searched each molecule's shapes, conformers and spins. It sought the path from random guesses with the bonds half made, and by drawing the free molecules together, and followed each saddle down on both sides. Isomers of one complex are taken to interconvert freely.", "structures": "The lowest few forms of each molecule and the lowest path's saddles were relaxed in ωB97X-D3(BJ), in def2-TZVP with def2-SVP on C and H. So were that path's intermediates, and the reactants' complex and the deepest one where the potential binds them by over 34 kJ/mol, in one whole spin. That functional also gave the harmonic vibrations (by finite differences), the dipoles, the Mayer bond orders and the Hirshfeld charges, whose free atoms are spherical, spin-restricted Hartree–Fock ones.", "energies": "Single points on those structures in def2-TZVPD, with no counterpoise correction. ωB97M-V is the main method, and each molecule has the spin that is lowest in it. Open shells are unrestricted, and so is a singlet saddle, pair's complex or molecule with a partly filled d shell, where ωB97X-D3(BJ) finds that lower. Those states were tested for stability only in that functional, from which the others start. The d⁰ molecules of Cr, Ru and Os were tested too, unless a doubt says otherwise, but are taken as open shells only where all four functionals prefer that by 8 kJ/mol or more, since exact exchange favours it. Other singlet molecules are restricted and untested. r²SCAN has no exact exchange, and usually puts barriers too low. Spin–orbit coupling is left out, but for the levels of free O, OH and halogen atoms, which are from separate first-order PBE0 runs in our DFT code.", "CCSD(T)": "On restricted Hartree–Fock orbitals with a frozen core, in def2-TZVPP, plus MP2's change on going to def2-QZVPP. It isn't extrapolated to a complete basis. Transition metals' outer s and p shells, and the d shells of Ga to Br and In to I, are correlated in these valence bases with no counterpoise correction, which overbinds their saddles and complexes (by up to 26 kJ/mol, or 39%, in a few tests in MP2).", "thermal_terms": "Ideal gases at 1 bar, of rigid rotors with unscaled harmonic vibrations, each in one conformer. The entropy of modes under about 100 cm⁻¹ is damped by Grimme's formula. All the methods share these terms.", "rates": "Transition-state theory from the free reactants over each saddle, with Eckart's tunnelling. That is in series with their meeting, as hard spheres 5 Å across, and with the products' parting, by detailed balance with such a meeting (or for a single product, with its falling apart at kT/h). They're forward rates, in the limit of high pressure, with any complex in a steady state. An error of 10 kJ/mol changes one eightfold at 300 °C. The shared entropies' error can be tenfold too, and isn't in the spread."}, "known_errors": ["Against measurements on small molecules, ωB97M-V missed three of our five marks. Its reaction enthalpies are off by 7 kJ/mol on average (8%) in 27 cases with no transition metal, which passed, and by 20 (24%) in 14 with one, which missed. Its 16 rates of abstraction are off threefold on average, which passed. Its 12 other rates are off twentyfold, and their changes between like cases by 106%, which missed. The worst are its only two of transition metals: Ti(NMe2)4 with NH3 is ten million times too slow, for no known reason, and Fe(CO)4 with H2, which changes spin, 20,000 times too fast. Its 20 activation energies are off by 7 kJ/mol (42%), which missed. In that order CCSD(T), which lacks that Ti case, is off by 6%, 16%, elevenfold, eightfold and 21%. Four more cases have no calculated rate. Nearly all the rates are of silanes and germanes, and none is of Mo, W, Ru, Rh or Ir, nor of an exchange between centres, a silylation, an addition to an oxo or a transfer of O.", "In 47 random cases with a rate, most of them small, a separate search from other random starts gave one over ten times higher in 1 (2%), by 300,000 times, and over ten times lower in 2.", "DFT refines only the potential's lowest saddle for a stage, unless that fails. "], "molecules": {"IrF6": {"spin": "quartet", "reacting_bonds": ["Ir–F 1.83 Å, order 0.96"], "charges_e": ["Ir +0.87"], "dipole_D": 0.0, "symmetry_number": 24}, "GeH3": {"spin": "doublet", "dipole_D": 0.02, "symmetry_number": 3}, "IrF5": {"spin": "triplet", "other_spins_over_it_kJ_mol": {"singlet, as one determinant that mixes spins (⟨S²⟩ is 1.00 in ωB97M-V), so the pure spin's gap can be twice this": {"ωB97M-V": 28.3, "PW6B95-D3(BJ)": 25.5, "PBE0-D3(BJ)": 26.7, "r²SCAN-D4": 27.1}, "quintet": {"ωB97M-V": 29.1, "PW6B95-D3(BJ)": 26.9, "PBE0-D3(BJ)": 15.9, "r²SCAN-D4": -8.6}}, "charges_e": ["Ir +0.84"], "dipole_D": 1.39, "symmetry_number": 2}, "GeH3F": {"spin": "singlet", "reacting_bonds": ["Ge–F 1.75 Å, order 0.92"], "charges_e": ["Ge +0.41"], "dipole_D": 2.18, "symmetry_number": 3}}, "reaction_enthalpy_at_298_K_kJ_mol": {"ωB97M-V": -225.2, "PW6B95-D3(BJ)": -209.4, "PBE0-D3(BJ)": -186.8, "r²SCAN-D4": -132.2, "CCSD(T)": -215.7, "range": "93.0 kJ/mol, 48% of their mean size", "signs": "agree"}, "of_which_zero_point_kJ_mol": 3.9, "reaction_entropy_at_298_K_J_mol_K": 36.6, "ωB97M-V_reaction_free_energy_at_1_bar_kJ_mol": {"100 °C": -238.6, "200 °C": -241.8, "300 °C": -244.8, "400 °C": -247.8}, "paths": [{"whole_spin": "triplet", "tries": 72, "path": "The lowest found. A lower one may exist.", "stages": [{"no_barrier": "On the potential the free reactants can fall together into the products' complex with no barrier. ωB97X-D3(BJ) single points at 16 places on that approach, from -251 to -380 kJ/mol over those molecules in their lowest spins, show none over 4 kJ/mol, though one between two of them wouldn't show, and that functional and basis tend to bind more than ωB97M-V does."}], "lowest_complexes_found": [{"what": "an intermediate with both the old and the new bonds, off the path that was found", "enthalpy_over_the_free_reactants_at_298_K_kJ_mol": {"ωB97M-V": -371.7, "PW6B95-D3(BJ)": -348.6, "PBE0-D3(BJ)": -322.8, "r²SCAN-D4": -275.5, "range": "96.2 kJ/mol, 29% of their mean size", "signs": "agree"}, "entropy_at_298_K_J_mol_K": -122.8, "parting": ["Ir–F 2.06 Å, order 0.35"], "forming": ["Ge–F 1.86 Å, order 0.59"], "charge_on_the_first_reactants_atoms_e": -0.39, "spin_on_them": 2.0}]}], "rates": {"no_saddle": "The methods enter only by the reaction's free energy, so their agreement says nothing of the rate's error.", "°C": [100, 200, 300, 400], "log10_rate_constant_cm3_per_molecule_and_s": {"hard spheres": [-9.5, -9.5, -9.5, -9.4]}, "ωB97M-V_log10_chance_per_collision": [0.0, 0.0, 0.0, 0.0], "ωB97M-V_limited_at_300_°C_by": "the reactants' meeting, so this is only a ceiling, and the need to line up can make the real rate far lower"}, "doubts": ["An open 5d shell has strong spin–orbit coupling, which is left out, and can move these energies by tens of kJ/mol.", "Some of these results are doubtful; see the notes after them."], "notes_on_the_results": {"doubts": ["IrF5 is lower as a quintet in r²SCAN-D4 (9 kJ/mol), but every method's values are for the triplet.", "At 100 °C and 1 bar a complex's free energy in ωB97M-V is 87 kJ/mol under both the free reactants' and the products'. So once collisions have cooled it the pair can be held there, and the products may come far more slowly than this rate, which counts only free reactants."]}, "run_times": ["search over shapes, conformers and spins, with the learned potential OrbMol-v2, 4 runs (4 to 7 atoms): 11 to 40 s each on 4 vCPUs (Intel Xeon).", "ωB97X-D3(BJ) relaxations and vibrations, and single points in four functionals, in PySCF, 2 runs (6 to 7 atoms): 3,245 to 4,866 s each on 16 vCPUs (AMD EPYC).", "ωB97X-D3(BJ) relaxations and vibrations, and single points in four functionals, in PySCF, 2 runs (4 to 5 atoms): 32 to 65 s each on 4 vCPUs (AMD EPYC, Intel Xeon).", "search for a reaction's path, with the learned potential OrbMol-v2 (11 atoms): 159 s on 16 vCPUs (AMD EPYC).", "ωB97X-D3(BJ) single points along a path, in PySCF (11 atoms): 1,829 s on 8 vCPUs (AMD EPYC).", "ωB97X-D3(BJ) relaxation of a complex, its vibrations, and single points in four functionals, in PySCF (11 atoms): 2,012 s on 8 vCPUs (AMD EPYC).", "CCSD(T) in a triple-zeta basis, and MP2 in that and a quadruple-zeta one, in PySCF, 2 runs (6 to 7 atoms): 2,091 to 3,029 s each on 16 vCPUs (AMD EPYC).", "CCSD(T) in a triple-zeta basis, and MP2 in that and a quadruple-zeta one, in PySCF, 2 runs (4 to 5 atoms): 47 to 65 s each on 4 vCPUs (AMD EPYC, Intel Xeon)."]}